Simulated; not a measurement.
{"formula": "Mg2SiTe4", "space_group": "Pnma", "property": "Bader charges", "method": {"name": "r²SCAN+rVV10, with Bader's analysis of the density", "program": "our DFT code", "known_error": "In our tests on over 100 crystals, our DFT code's and VASP's mean charges of an element differed by 0.01 e in the median, and by about 0.3 e at most, in perchlorates, where our DFT code's match a calculation with all the electrons."}, "notes": ["A Bader charge is not an oxidation state: in a salt it's usually smaller, and in an alloy it also counts how the atoms share the space.", "Our own script averages the atoms' charges, and gives any maximum of the density on a bond between two like atoms of a non-metal or metalloid to those atoms.", "The values leave out spin–orbit coupling.", "The remaining notes are on the crystal's structure and ground state.", "The gap in r²SCAN+rVV10 is typically 20 to 30% too narrow, by our tests.", "With spin–orbit coupling a gap in r²SCAN+rVV10 is usually too narrow, so it needn't be nearer the real one than the gap without."], "caution": "The crystal's structure or ground state is in some doubt; see the notes after the results.", "values": {"mean_charges_e": {"Mg": 1.64, "Si": 0.93, "Te": -1.05}, "mean_basin_volumes_Å3": {"Mg": 6.7, "Si": 16.2, "Te": 44.6}}, "structure": {"cell": {"a": 14.482, "b": 8.445, "c": 6.802}, "sites": [["Mg", "4a", 0, 0, 0], ["Mg", "4c", 0.2328, 0.25, 0.495], ["Si", "4c", 0.4125, 0.25, 0.9035], ["Te", "4c", 0.072, 0.25, 0.7475], ["Te", "4c", 0.408, 0.25, 0.2701], ["Te", "8d", 0.1688, 0.5165, 0.2456]], "relaxed_in": "r²SCAN+rVV10", "starting_structure": "a guess, made by putting other elements into another crystal's structure, and relaxing or resizing it with learned potentials"}, "ground_state": {"method": "r²SCAN+rVV10", "program": "our DFT code", "energy_above_hull_meV_per_atom": 10, "magnetic_order": "none"}, "notes_on_the_results": {"notes": ["The remaining notes are on the crystal's structure and ground state.", "The ground state's band edges weren't searched for again with spin–orbit coupling, so its gap with that may be too wide."]}, "run_times": {"this_property": ["Our DFT code, r²SCAN+rVV10 single point with Bader charges (28 atoms, 48 k-points): 30 s on 16 vCPUs (AMD EPYC)."]}}